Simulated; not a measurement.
{"step": "COH* → OH* + C*", "face": "RuAl(110)", "method": "r²SCAN+rVV10 single points in two plane-wave PAW programs, our DFT code and VASP 6.6.1 (at 600 eV, mostly on its GW or hard potentials, with real-space projectors and from a rough start in RPBE), on a saddle and the minima on its two sides, as rev-vdW-DF2 made them from a learned potential's path. They share the slab of 64 atoms, the k-mesh and the smearing. Both values are without spin, so that they can be compared. rev-vdW-DF2 found no moment at the saddle, though r²SCAN may have a lower, magnetic state. The minima needn't be the lowest states of the reactants and products, and a star marks what is adsorbed. This tests the programs, and says nothing of the functional's own error.", "bonded": {"before": "C to 2 Al and 2 Ru", "top": "C to 1 Al and 2 Ru; O to 1 Al", "after": "C to 2 Al and 2 Ru; O to 1 Al and 1 Ru"}, "top_above_the_minimum_before_it_eV": {"our DFT code": 0.926, "VASP": 0.91, "difference": "0.016 eV, 1.7% of their mean size"}, "top_above_the_minimum_after_it_eV": {"our DFT code": 1.385, "VASP": 1.384, "difference": "0.001 eV, 0.1% of their mean size"}, "run_times": ["r²SCAN+rVV10 single point on a slab in our DFT code, with a search for lower electronic states, 3 runs (67 atoms): 118 to 165 s each on 16 vCPUs (AMD EPYC, Intel Xeon)."]}